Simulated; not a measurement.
{"series": "Adsorption of the compounds MCl4 on hydroxylated anatase TiO₂(001), with 4.7 terminal OH per nm², beyond DFT", "what_changes": "the central atom M", "about": "These values are gathered from the members' own records, and the series may have further members that aren't given here. A pair of members is compared in the methods that have both. The methods disagree on it if two put it in opposite orders, each by more than any stated margin, and it's otherwise too close to tell if one is within that margin. Signs are counted likewise. A percentage is null where the mean size is within the margin. Agreement between methods doesn't show that they're right.", "quantities": [{"quantity": "adsorption energy, in eV", "methods_and_checks": ["Plane-wave PAW DFT, with one adsorbate in a periodic slab's cell. A learned potential proposed the poses, r²SCAN+rVV10 relaxed the best, and the other functionals took its lowest structure, which they relaxed again on metals and left as it was elsewhere, so another form may be lower in them. Each value is for the lowest structure found in which the adsorbate stays whole, counted from the clean slab and the free adsorbate, and is negative for binding. A member that reacted in every start, or in effect in its lowest structure, is missing. Reactions weren't searched for and no barrier was calculated, so a member with no remark on a lower product may be only metastable too. Members can also differ in their cell, as each one's coverage shows, and unlike surfaces in their slab's thickness and in how fully they're ended. The methods beyond DFT are single points on r²SCAN+rVV10's structures. The RPA takes the whole slab and PBEsol's orbitals, and rSE adds renormalised single excitations. A CCSD(T)-corrected value is RPA+rSE's on the slab, or failing that r²SCAN+rVV10's, plus CCSD(T)'s difference from it on a capped cluster."], "members": [{"member": "SiCl4", "note": "0.8 per nm²; Cl bonded to the surface's Ti at 2.48 Å, hydrogen-bonded; in r²SCAN+rVV10 its class is unchecked against measurements; in RPA+rSE its class is unchecked against measurements; a value beyond DFT has a doubt", "RPA+rSE": -1.18, "RPA": -0.54, "r²SCAN+rVV10": -0.75, "rev-vdW-DF2": -0.45, "RPBE-D3": -0.19, "HSE06-D3": -0.85, "ωB97M-V": -0.77}, {"member": "TiCl4", "note": "0.8 per nm²; Ti bonded to the surface's O at 1.75 Å, hydrogen-bonded, with 1 O–H bond of the slab opened; in r²SCAN+rVV10 its class is unchecked against measurements; in RPA+rSE its class is unchecked against measurements", "RPA+rSE": -1.8, "RPA": -1.57, "r²SCAN+rVV10": -1.51, "rev-vdW-DF2": -1.13, "RPBE-D3": -0.98, "HSE06-D3": -1.72, "ωB97M-V": -1.66}, {"member": "ZrCl4", "note": "0.8 per nm²; Zr bonded to the surface's O at 2.12 Å; in r²SCAN+rVV10 its class is unchecked against measurements; in RPA+rSE its class is unchecked against measurements; a value beyond DFT has a doubt", "RPA+rSE": -2.94, "RPA": -1.83, "r²SCAN+rVV10": -1.87, "rev-vdW-DF2": -1.24, "RPBE-D3": -0.59, "HSE06-D3": -1.83, "ωB97M-V": -2.03}, {"member": "HfCl4", "note": "0.8 per nm²; Hf bonded to the surface's O at 2.09 Å; in r²SCAN+rVV10 its class is unchecked against measurements; in RPA+rSE its class is unchecked against measurements; a value beyond DFT has a doubt", "RPA+rSE": -2.96, "RPA": -1.81, "r²SCAN+rVV10": -1.84, "rev-vdW-DF2": -1.2, "RPBE-D3": -0.54, "HSE06-D3": -1.78, "ωB97M-V": -2.0}], "agreement": {"margin": 0.05, "all methods": {"on_each_member's_sign": {"agree": 4, "disagree": 0}, "on_each_pair's_order": {"agree": 3, "disagree": 2, "too_close_to_tell": 1}}, "RPA against RPA+rSE": {"on_each_member's_sign": {"agree": 4, "disagree": 0}, "on_each_pair's_order": {"agree": 5, "disagree": 0, "too_close_to_tell": 1}, "mean_difference": 0.782, "mean_absolute_difference_as_percent_of_the_mean_size": 35.2, "mean_absolute_difference_in_changes_between_members_as_percent_of_their_mean_size": 49.8}, "r²SCAN+rVV10 against RPA+rSE": {"on_each_member's_sign": {"agree": 4, "disagree": 0}, "on_each_pair's_order": {"agree": 5, "disagree": 0, "too_close_to_tell": 1}, "mean_difference": 0.727, "mean_absolute_difference_as_percent_of_the_mean_size": 32.8, "mean_absolute_difference_in_changes_between_members_as_percent_of_their_mean_size": 48.3}, "rev-vdW-DF2 against RPA+rSE": {"on_each_member's_sign": {"agree": 4, "disagree": 0}, "on_each_pair's_order": {"agree": 5, "disagree": 0, "too_close_to_tell": 1}, "mean_difference": 1.22, "mean_absolute_difference_as_percent_of_the_mean_size": 54.7, "mean_absolute_difference_in_changes_between_members_as_percent_of_their_mean_size": 65.4}, "RPBE-D3 against RPA+rSE": {"on_each_member's_sign": {"agree": 4, "disagree": 0}, "on_each_pair's_order": {"agree": 3, "disagree": 2, "too_close_to_tell": 1}, "mean_difference": 1.65, "mean_absolute_difference_as_percent_of_the_mean_size": 74.1, "mean_absolute_difference_in_changes_between_members_as_percent_of_their_mean_size": 95.1}, "HSE06-D3 against RPA+rSE": {"on_each_member's_sign": {"agree": 4, "disagree": 0}, "on_each_pair's_order": {"agree": 5, "disagree": 0, "too_close_to_tell": 1}, "mean_difference": 0.675, "mean_absolute_difference_as_percent_of_the_mean_size": 30.4, "mean_absolute_difference_in_changes_between_members_as_percent_of_their_mean_size": 63.0}, "ωB97M-V against RPA+rSE": {"on_each_member's_sign": {"agree": 4, "disagree": 0}, "on_each_pair's_order": {"agree": 5, "disagree": 0, "too_close_to_tell": 1}, "mean_difference": 0.605, "mean_absolute_difference_as_percent_of_the_mean_size": 27.3, "mean_absolute_difference_in_changes_between_members_as_percent_of_their_mean_size": 45.7}}}]}